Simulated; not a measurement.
{"property": "local vibrational modes of a defect", "host": "rhombohedral LaAlO₃", "formula": "LaAlO3", "defect": "N on a site of O paired with Si on a site of Al", "symbol": "N_O–Si_Al", "charge": "0", "space_group_of_the_host": "R-3c", "series": ["Local modes of N on a site of O paired with another defect, in rhombohedral LaAlO₃", "Local modes of N_O–Si_Al in rhombohedral LaAlO₃, by charge", "Local modes of N_O–Si_Al(0) across hosts"], "method": "Every value is calculated by DFT, and not measured, in the plane-wave PAW program VASP 6.6.1, and is in the meta-GGA r²SCAN unless it's under another method's name. The cell has 80 sites, on the lattice of r²SCAN in our DFT code, with one mean-value k-point, a cutoff of 500 eV and the PAW files Al, La_GW, N_GW_new, O_GW_new and Si. Each run began with a rough one in PBEsol. The form and spin that it starts from were the lowest at this charge in HSE06, in a search of many sites, shapes and spins in our DFT code, on an earlier build, in which this charge is stable for some Fermi levels. That leaves out states whose carrier spreads into the host's bands. Such a search misses a lower form in about 4% of cases. r²SCAN relaxed that start, and moved each light atom (Si#2 and N#1) by ±0.02 Å along three axes. The other force constants began as the perfect supercell's in r²SCAN, with guessed springs for new bonds. Those that a local mode needs were then calculated, by further moves along it, until at least 95% of it lay along calculated moves. That analysis is by our own code. To compare methods, the screened hybrid HSE06 and the GGAs PBEsol and RPBE were each set to relax the defect in that cell, and to move it there along the highest of those modes, up to three (only the highest of a degenerate set), allowing for a small change in their shape. As a check, r²SCAN did the same in a larger cell, of 160 sites. All keep that one lattice. Each method's own would change its values. There is no dispersion term, spin–orbit coupling, temperature or zero-point expansion of the lattice.", "lab_check": "For modes of heavier atoms, r²SCAN passed a check against 45 measured lines in semiconductors, with none in an oxide. It found no mode for one. Its harmonic values of the rest were 2.0% off on average and 9% at worst, and its changes between defects in one host were 8% off, with the right sign in 269 of the 270 that were over 3%. HSE06 was about 2% off, and PBEsol and RPBE 3 to 4% too low. Over both H and heavier atoms, 45 isotope shifts were 4.6% off. Most of the measured lines were read in abstracts, reviews and tables, and no mode in a gap of the host's bands was among them.", "known_error": "In 95 defects in oxides, nitrides and other crystals with wide gaps, a cell of about twice this size changed local modes by 0.5% on average and 2.6% at most, but for one that relaxed otherwise. A 2×2×2 k-mesh changed those of about 120 defects by 0.2% on average and 3% at most. Harder PAW files at 950 eV changed 115 defects' modes by 0.5% on average and 7% at most. Moving every atom changed three defects' by at most 0.2%. A mode near a band's edge can count as local in one cell and not in another, and one can be missed if it's weakly localised, above all in a gap, or if it lies mostly on a displaced neighbour. Under 1,000 cm⁻¹ HSE06's values, which come from its forces, are now and then rough. ", "definitions": "A local mode here lies outside the perfect crystal's phonon bands (over 1% above their top, or in a gap and 2.5% clear of them), and has at least 30% of its kinetic energy on the light atoms and their neighbours. The defect's other atoms may have modes of their own, which are given apart, and only where they were calculated and lie over 2% above the bands. The point group is that of the atoms within about 3 Å of the defect, to 0.05 Å. Modes that it makes degenerate are given as one, at their mean, since the cell's shape and its k-points can split them, and can lower the point group too. Wavenumbers are harmonic unless they're called anharmonic, and are for each element's commonest isotope. Whether a mode shows in infrared absorption or Raman scattering isn't calculated. A light atom's force constants and own wavenumbers are with every other atom held, along its three principal axes, and aren't lines of a spectrum. Its quartiles are those of the wavenumbers among which its kinetic energy along that axis is shared once all atoms move. Inside the host's bands these are rough, since they rest mostly on the perfect crystal's force constants, and are no sharp lines. A small v is a vacancy.", "notes": ["r²SCAN in the larger cell has no values, as by our test it relaxed to another structure, or put the unpaired electrons elsewhere."], "structure_in_r²SCAN": {"shape": "One N lies on a 6-fold site of O, with 1 Si at 1.79 Å, 1 Al at 1.95 Å and 4 La at 2.53 to 2.75 Å. One Si lies on a 6-fold site of Al, with 1 N at 1.79 Å and 5 O at 1.84 to 1.86 Å. Those two atoms are 1.79 Å apart.", "point_group": "C1", "atoms_Å": {"N#1": "0.000 0.000 0.000", "Si#2": "-1.224 0.668 -1.115", "O#3": "-2.628 0.077 -0.082", "O#4": "0.050 1.325 -2.271", "O#5": "-1.278 2.292 -0.246", "O#6": "-1.301 -0.891 -2.098", "O#7": "-2.496 1.359 -2.286", "Al#8": "1.414 -0.856 1.029", "La#9": "-1.222 0.668 2.112", "La#10": "1.427 2.192 -0.042", "La#11": "-1.220 -2.389 -0.042", "La#12": "1.422 -0.863 -2.191"}, "largest_force_left_eV/Å": 0.006}, "electrons_in_r²SCAN": {"net_spin_μB": 0, "least_gap_within_one_spin_at_the_k_point_eV": 3.91, "energies_of_other_net_spins_above_it_unrelaxed_eV": {"2 μB": 4.06}}, "top_of_the_host's_phonon_bands_in_r²SCAN": "767 cm⁻¹, from the force constants of a perfect cell of 160 sites. Those lack the long-range field of the longest longitudinal optical waves, which may lie higher, or in a gap. Without that field a gap among the optical bands can also close, and a mode in it then isn't listed.", "local_modes": [{"r²SCAN_wavenumber_cm⁻¹": 855, "degeneracy": 1, "lies": "12% above the host's phonon bands", "motion": "It mainly stretches Si#2–N#1.", "shares_of_its_kinetic_energy": {"N#1": 0.75, "Si#2": 0.07}, "moves_for_a_longest_of_1": {"N#1": "0.69 -0.40 0.60", "Si#2": "-0.15 0.09 -0.13", "O#3": "-0.12 -0.04 0.07", "O#4": "0.09 0.05 -0.10", "O#5": "-0.02 0.13 0.05", "O#6": "-0.01 -0.11 -0.08", "O#7": "-0.03 0.02 -0.04", "Al#8": "-0.06 0.03 -0.05"}, "changes_of_bonds_with_those_moves": {"N#1–Si#2": 1.22, "Si#2–O#3": 0.13, "Si#2–O#4": 0.13, "Si#2–O#5": 0.12, "Si#2–O#6": 0.13, "Si#2–O#7": -0.17, "N#1–Al#8": -1.08}, "direction_of_N#1's_move": "53° from the c axis", "isotopes_in_r²SCAN": [{"change": "³⁰Si in place of ²⁸Si at Si#2", "wavenumber_cm⁻¹": 853, "shift_cm⁻¹": -2.0}, {"change": "¹⁵N in place of ¹⁴N at N#1", "wavenumber_cm⁻¹": 834, "shift_cm⁻¹": -21.1}], "by_method_cm⁻¹": {"r²SCAN": 855, "HSE06": 860, "PBEsol": 843, "RPBE": 854}, "methods'_range_as_%_of_their_mean": 2.0}], "light_atoms_in_r²SCAN": [{"atom": "Si#2", "neighbours_Å": {"N#1": 1.786, "O#3": 1.841, "O#4": 1.842, "O#5": 1.843, "O#6": 1.845, "O#7": 1.862}, "principal_axes": [{"axis": "-0.68 0.37 -0.63", "force_constant_eV/Å²": 26.8, "own_wavenumber_cm⁻¹": 511, "quartiles_cm⁻¹": [370, 500, 590]}, {"axis": "0.72 0.20 -0.66", "force_constant_eV/Å²": 21.0, "own_wavenumber_cm⁻¹": 452, "quartiles_cm⁻¹": [350, 460, 530]}, {"axis": "0.12 0.91 0.41", "force_constant_eV/Å²": 20.7, "own_wavenumber_cm⁻¹": 448, "quartiles_cm⁻¹": [350, 430, 500]}]}, {"atom": "N#1", "neighbours_Å": {"Si#2": 1.786, "Al#8": 1.948, "La#9": 2.529, "La#10": 2.615, "La#11": 2.683, "La#12": 2.751}, "principal_axes": [{"axis": "-0.69 0.40 -0.60", "force_constant_eV/Å²": 31.7, "own_wavenumber_cm⁻¹": 784, "quartiles_cm⁻¹": [750, 860, 860]}, {"axis": "-0.49 0.35 0.80", "force_constant_eV/Å²": 10.8, "own_wavenumber_cm⁻¹": 458, "quartiles_cm⁻¹": [330, 430, 580]}, {"axis": "0.53 0.85 -0.05", "force_constant_eV/Å²": 10.1, "own_wavenumber_cm⁻¹": 442, "quartiles_cm⁻¹": [270, 420, 550]}]}], "bonds_by_method_Å": {"N#1–Si#2": {"r²SCAN": 1.786, "HSE06": 1.786, "PBEsol": 1.79, "RPBE": 1.787}}, "host_crystal": {"primitive_cell_Å": ["-2.6844 1.5498 4.3704", "-2.6844 -1.5498 -4.3704", "0.0000 -3.0997 4.3704"], "supercell_matrices": {"80 sites": [[0, 0, 2], [2, 0, 0], [0, 2, 0]]}}, "run_times": ["r²SCAN relaxation, force constants and local modes, in VASP, in the small cell, begun again by direct minimisation as density mixing had failed (80 atoms): 34,599 s on 16 vCPUs (AMD EPYC).", "HSE06 relaxation and displacements, in VASP, in the small cell (80 atoms): 2,588 s on 32 vCPUs (AMD EPYC).", "PBEsol relaxation and displacements, in VASP, in the small cell (80 atoms): 1,785 s on 16 vCPUs (AMD EPYC).", "RPBE relaxation and displacements, in VASP, in the small cell (80 atoms): 998 s on 16 vCPUs (AMD EPYC).", "r²SCAN relaxation and displacements, in VASP, in the main cell (160 atoms): 9,803 s on 16 vCPUs (AMD EPYC).", "r²SCAN single point at another spin, in VASP, in the small cell (80 atoms): 293 s on 16 vCPUs (AMD EPYC)."]}